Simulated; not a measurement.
{"formula": "Li3Ta3TeO12", "space_group": "P1", "property": "Bader charges", "method": {"name": "r²SCAN, with Bader's analysis of the density", "program": "our DFT code", "known_error": "In our tests on over 100 crystals, our DFT code's and VASP's mean charges of an element differed by 0.01 e in the median, and by about 0.3 e at most, in perchlorates, where our DFT code's match a calculation with all the electrons."}, "notes": ["Sites are numbered by element in the order of the structure's list, and are given only where an element's atoms differ by 0.05 e or more.", "A Bader charge is not an oxidation state: in a salt it's usually smaller, and in an alloy it also counts how the atoms share the space.", "Our own script averages the atoms' charges, and gives any maximum of the density on a bond between two like atoms of a non-metal or metalloid to those atoms.", "The values leave out spin–orbit coupling.", "The remaining notes are on the crystal's structure and ground state.", "In a wide-gap oxide of Ti, V, Nb, Ta, Mo or W, the gap in r²SCAN is typically 0 to 15% below the measured edge of absorption, by our tests."], "values": {"mean_charges_e": {"Li": 0.91, "Ta": 3.06, "Te": 3.53, "O": -1.29}, "charges_of_unlike_sites_e": {"O1": -1.24, "O2": -1.31, "O3": -1.31, "O4": -1.31, "O5": -1.28, "O6": -1.27, "O7": -1.32, "O8": -1.24, "O9": -1.26, "O10": -1.27, "O11": -1.31, "O12": -1.31}, "mean_basin_volumes_Å3": {"Li": 3.0, "Ta": 9.0, "Te": 8.3, "O": 13.6}}, "structure": {"cell": {"a": 5.121, "b": 5.429, "c": 7.479, "alpha": 85.71, "beta": 89.87, "gamma": 89.92}, "sites": [["Li", "1a", 0, 0, 0], ["Li", "1a", 0.0097, 0.0105, 0.4968], ["Li", "1a", 0.5126, 0.5156, 0.4901], ["Ta", "1a", 0.0032, 0.5805, 0.7838], ["Ta", "1a", 0.0068, 0.5768, 0.2798], ["Ta", "1a", 0.5064, 0.0806, 0.2752], ["Te", "1a", 0.5084, 0.0895, 0.7823], ["O", "1a", 0.1081, 0.6089, 0.0353], ["O", "1a", 0.2023, 0.2853, 0.3536], ["O", "1a", 0.2045, 0.9081, 0.7276], ["O", "1a", 0.3136, 0.7897, 0.3561], ["O", "1a", 0.3232, 0.3966, 0.7243], ["O", "1a", 0.3799, 0.0934, 0.0276], ["O", "1a", 0.6344, 0.1084, 0.5424], ["O", "1a", 0.6897, 0.4055, 0.2498], ["O", "1a", 0.7131, 0.8069, 0.8509], ["O", "1a", 0.8099, 0.2791, 0.8529], ["O", "1a", 0.8283, 0.9168, 0.2357], ["O", "1a", 0.8862, 0.6143, 0.5409]], "relaxed_in": "r²SCAN", "starting_structure": "a guess, made by putting other elements into another crystal's structure, and relaxing or resizing it with learned potentials"}, "ground_state": {"method": "r²SCAN", "program": "our DFT code", "energy_above_hull_meV_per_atom": 1, "magnetic_order": "none"}, "run_times": {"this_property": ["Our DFT code, r²SCAN single point with Bader charges (19 atoms, 192 k-points): 11 s on 16 vCPUs (AMD EPYC)."]}}